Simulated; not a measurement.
{"material": "P3₁21 BaZnO₂(10-10) on R-3m KHoS₂(0001)", "family": "junctions of semiconductors and insulators", "design": {"substrate": "KHoS2", "film": "BaZnO2", "fit": 1}, "method": "One abrupt interface between two stoichiometric slabs in vacuum, at 0 K, with the film strained to the substrate. Indices are on the axes of each space group's standard setting. Each crystal was relaxed beforehand in r²SCAN+rVV10 in VASP. The learned potential PET-MAD ranked its faces and endings, and with D3 chose the arrangement, and but for magnetic metals and some other magnets set the film's thinning and inner displacements and each slab's far face, which DFT holds as they are. r²SCAN+rVV10 in our DFT code (PAW, 480 eV, dipole correction) relaxed up to 6 Å on each side of the interface, and the same atoms of each slab alone, for up to three pairs of endings. The values are those of the pair with the highest work of separation less the cost of its two cuts, which is the potential's less what the bare slabs gain in DFT. Band edges are those of the unstrained bulk crystals in HSE06, plus any spin–orbit shift from r²SCAN in VASP, lined up by the atoms' potentials in each slab's middle, and followed to the interface along any field there.", "check_against_measurements": {"summary": "The valence offsets were compared with published measurements on 103 pairs, whatever face was measured, and the conduction offsets on 40, many of them derived from measured gaps. They were 0.91 and 0.93 eV off (root mean square). Half of the valence offsets were within 0.38 eV, but 19 missed by over 1 eV, and the worst by 3.9 eV. Sorted afterwards, those with a face that is said to be made neutral by a partly filled plane, or with a warning of a field, did no better than predicting no change, and those with a gap of over 6 eV were about 1.2 eV off. The work and the dipole are unchecked. About a fifth of the library was added after this comparison: most of its magnets, ordered alloys and semimetals, every crystal of over 24 atoms, and those with Pr, Nd or a noble gas.", "properties": {"valence offset": {"bar": "missed, with a mean error in a change of 0.92 eV, against a bar of 0.35 and 1.76 for predicting no change", "least_change_taken_as_resolved": "0.95 eV"}, "conduction offset": {"bar": "missed, with a mean error in a change of 0.70 eV, against a bar of 0.35 and 1.42 for predicting no change", "least_change_taken_as_resolved": "0.95 eV"}}}, "known_limit": "Where our DFT code holds a lanthanide's 4f shell in the core, it uses pslibrary's PAW files with an added f projector. That projector was set by agreement with VASP, so a repeat in VASP isn't wholly independent.", "warnings": ["The 4f electrons of Ho are held in the core, as for a trivalent atom, by pslibrary's PAW files with an added f projector that was set by agreement with VASP.", "Nothing tests how far the two crystals would react in time, or whether this interface could be grown. Other faces, endings or oxygen contents can give very different values."], "caution": "Some of these results are doubtful; see the notes after them.", "substrate": {"formula": "KHoS2", "space_group": "R-3m", "lattice_lengths_A": [4.0, 4.0, 21.816], "face": "(0001)", "cells_in_the_ending": 2, "outer_planes_before_relaxing": "K, S₂ at 2.2 Å", "on_the_relaxed_bare_face": "each element's outermost atom lies at a depth of 0.0 Å for K, 1.8 Å for S and 3.3 Å for Ho", "hse06_gap_eV": 3.18, "r2scan_rvv10_gap_without_spin_orbit_coupling_eV": 2.65, "spin_orbit_coupling_included": true, "bare_ionisation_energy_eV": 2.31, "bare_electron_affinity_eV": -0.87}, "film": {"formula": "BaZnO2", "space_group": "P3_121", "lattice_lengths_A": [5.863, 5.863, 6.701], "face": "(10-10)", "cells_in_the_ending": 1, "outer_planes_before_relaxing": "ZnO, ZnO at 0.8 Å, BaO at 1.3 Å, O at 2.3 Å", "on_the_relaxed_bare_face": "each element's outermost atom lies at a depth of 0.0 Å for O, 0.0 Å for Zn and 0.7 Å for Ba", "note": "The lattice lengths are the unstrained crystal's, and the bare levels the strained film's.", "hse06_gap_eV": 3.98, "r2scan_rvv10_gap_without_spin_orbit_coupling_eV": 2.82, "spin_orbit_coupling_included": true, "bare_ionisation_energy_eV": 6.0, "bare_electron_affinity_eV": 2.02}, "fit": "2 cells of BaZnO₂(10-10) on 6 of KHoS₂(0001), with [0001] along [1-100], in 83.1 Å² and 168 atoms; the film is strained by +3.4% and +2.3% in the plane and −2.8% along its normal", "values": {"valence_offset_eV": -0.66, "conduction_offset_eV": 0.14, "work_of_separation_J_per_m2": 0.9, "shortest_distance_across_A": 2.39, "interface_dipole_eV": 3.04, "alignment": "between types I and II, as the two conduction edges are nearly level"}, "standard_errors": {}, "definitions": {"valence_offset_eV": "The film's valence edge less the substrate's.", "conduction_offset_eV": "The film's conduction edge less the substrate's.", "work_of_separation_J_per_m2": "The energy to part the interface into two relaxed slabs, with the film still strained.", "shortest_distance_across_A": "The shortest distance between an atom of the substrate and one of the film.", "interface_dipole_eV": "How far joining raises the film's levels against the substrate's, from where a common vacuum level puts them."}, "search": ["the learned potential PET-MAD, with D3's dispersion, relaxed 48 placings of 3 pairs of endings, and has a work of separation of 0.96 J/m² for this one", "KHoS₂(0001) is made neutral by a partly filled outer plane, and ends, before relaxing and in 2 cells of its face, in K, S₂ at 2.2 Å", "BaZnO₂ ends, before relaxing and in one cell of its face, in ZnO, ZnO at 0.8 Å, BaO at 1.3 Å, O at 2.3 Å", "BaZnO₂ is chiral, and the search may have laid it in either hand", "the potential has no spin, and was given Y in place of Ho"], "other_endings": ["in the same DFT with BaZnO₂ ending in BaO, O at 1.1 Å, BaZn at 1.8 Å, O at 2.4 Å, which ranks 0.24 J/m² behind: valence offset −0.69 eV, conduction offset +0.11 eV, dipole +1.17 eV and work of separation 0.65 J/m², with a bare ionisation energy of 4.17 eV for BaZnO₂ and O–K nearest across (its joined cell's furthest atom, of O, moved 0.84 Å)", "in the same DFT with BaZnO₂ ending in O, BaZn at 0.6 Å, O at 1.3 Å, BaO at 2.3 Å, which ranks 0.33 J/m² behind: valence offset −1.08 eV, conduction offset −0.28 eV, dipole +2.08 eV and work of separation 0.56 J/m², with a bare ionisation energy of 5.47 eV for BaZnO₂ and O–K nearest across (its joined cell's furthest atom, of Ba, moved 1.55 Å; less sure, for a rearranged joined cell and the start of a reaction or of mixing)"], "bonding": "shortest distance across 2.39 Å (Zn–S, the film's atom first); contacts within 1.17 times their covalent radii and 0.7 Å of both atoms' shortest: Zn–S 2.4 per nm² at 2.39–2.43 Å, O–K 10.8 per nm² at 2.60–3.08 Å, Zn–K 4.8 per nm² at 2.62–3.34 Å, Ba–S 2.4 per nm² at 3.66–3.72 Å", "structure": {"cell_A": [[-5.999, -3.464, 0.0], [5.999, -10.391, 0.0], [0.0, 0.0, 56.0]], "symbols": "K S S Ho Ho S S K K S S Ho Ho S S K K S S Ho Ho S S K K S S Ho Ho S S K K S S Ho Ho S S K K S S Ho Ho S S K K S S Ho Ho S S K K S S Ho Ho S S K K S S Ho Ho S S K Ba O O Ba Zn O O Ba Zn O O Zn Ba O O Ba Zn O O Ba Zn O O Zn Ba O O Ba Zn O O Ba Zn O O Zn Ba O O Ba Zn O O Ba Zn O O Zn Ba O O Ba Zn O O Ba Zn O O Zn Ba O O Ba Zn O O Ba Zn O O Zn Ba O O Ba Zn O O Ba Zn O O Zn Ba O O Ba Zn O O Ba Zn O O Zn", "substrate_atoms": 72, "positions_from_the_learned_potential_A": [[-0.02, -6.94, 7.51], [-2.0, -8.08, 9.4], [1.99, -8.08, 9.36], [2.01, -5.77, 10.85], [-0.02, -9.25, 10.89], [0.01, -6.92, 12.37], [3.98, -6.93, 12.37], [2.0, -8.08, 14.51], [-2.0, -8.08, 14.51], [-0.0, -9.24, 16.67], [2.0, -5.77, 16.67], [-2.0, -10.39, 18.14], [-0.0, -6.93, 18.14], [2.0, -8.08, 19.62], [-2.0, -8.08, 19.62], [2.0, -5.77, 21.78], [-0.0, -9.24, 21.78], [-0.03, -6.83, 24.01], [3.95, -6.86, 23.82], [-2.02, -8.08, 25.47], [2.02, -8.07, 25.35], [2.11, -5.9, 27.07], [-0.01, -9.31, 26.69], [-0.33, -7.69, 29.12], [-2.02, -3.48, 7.51], [-4.0, -4.62, 9.4], [-0.01, -4.62, 9.36], [0.01, -2.3, 10.85], [-2.02, -5.78, 10.89], [-1.99, -3.45, 12.37], [1.98, -3.47, 12.37], [-0.0, -4.62, 14.51], [-4.0, -4.62, 14.51], [-2.0, -5.77, 16.67], [-0.0, -2.31, 16.67], [-4.0, -6.93, 18.14], [-2.0, -3.46, 18.14], [-0.0, -4.62, 19.62], [-4.0, -4.62, 19.62], [-0.0, -2.31, 21.78], [-2.0, -5.77, 21.78], [-1.94, -3.53, 24.04], [1.92, -3.5, 24.07], [-4.0, -4.64, 25.49], [-0.02, -4.65, 25.7], [-0.04, -2.2, 27.13], [-2.07, -5.81, 27.12], [-2.9, -3.27, 29.15], [1.98, -10.41, 7.51], [0.0, -11.54, 9.4], [3.99, -11.55, 9.36], [4.01, -9.23, 10.85], [1.98, -12.71, 10.89], [2.01, -10.38, 12.37], [5.98, -10.4, 12.37], [4.0, -11.55, 14.51], [-0.0, -11.55, 14.51], [2.0, -12.7, 16.67], [4.0, -9.24, 16.67], [-0.0, -13.85, 18.14], [2.0, -10.39, 18.14], [4.0, -11.55, 19.62], [-0.0, -11.55, 19.62], [4.0, -9.24, 21.78], [2.0, -12.7, 21.78], [2.05, -10.38, 23.82], [0.03, -0.08, 23.85], [-0.02, -11.55, 25.21], [-1.98, -1.14, 25.39], [4.09, -9.17, 26.75], [1.91, -12.66, 26.71], [2.06, -10.32, 28.39], [-1.03, -8.45, 48.49], [1.25, -11.42, 47.97], [3.86, -7.04, 47.56], [2.76, -9.52, 46.92], [-0.34, -11.07, 47.0], [0.24, -9.05, 46.39], [-0.68, -12.21, 45.46], [3.4, -6.01, 45.19], [0.49, -7.87, 44.9], [3.43, -11.14, 44.8], [2.38, -8.31, 44.18], [4.03, -9.34, 44.06], [0.92, -10.88, 43.76], [-0.64, -8.73, 43.47], [5.26, -9.72, 42.63], [1.35, -7.0, 42.01], [-1.85, -8.41, 42.01], [1.74, -11.76, 41.41], [-2.18, -9.61, 40.55], [4.9, -8.57, 40.29], [2.02, -10.49, 39.98], [1.94, -8.56, 39.89], [3.91, -10.87, 39.2], [2.52, -6.74, 39.11], [-0.59, -8.28, 38.81], [0.84, -11.33, 38.55], [3.76, -7.12, 37.69], [2.85, -9.6, 37.08], [-0.35, -11.0, 37.08], [0.24, -9.16, 36.47], [-0.68, -12.2, 35.61], [3.4, -5.97, 35.35], [0.52, -7.9, 35.04], [3.44, -11.16, 34.95], [2.41, -8.32, 34.35], [4.04, -9.34, 34.15], [0.86, -10.88, 33.93], [-0.64, -8.63, 33.55], [5.29, -9.67, 32.71], [1.35, -6.99, 32.25], [-1.83, -8.4, 32.02], [1.57, -11.55, 31.52], [-1.81, -9.48, 30.43], [-0.83, -11.96, 30.14], [2.54, -10.09, 30.95], [2.38, -8.38, 30.26], [4.07, -10.86, 29.97], [2.64, -6.53, 29.38], [-4.03, -3.25, 48.49], [-1.75, -6.22, 47.97], [0.86, -1.84, 47.56], [-0.24, -4.33, 46.92], [-3.34, -5.87, 47.0], [-2.76, -3.85, 46.39], [-3.68, -7.01, 45.46], [0.4, -0.82, 45.19], [-2.51, -2.67, 44.9], [0.43, -5.95, 44.8], [-0.62, -3.12, 44.18], [1.03, -4.14, 44.06], [-2.08, -5.68, 43.76], [-3.64, -3.53, 43.47], [2.26, -4.52, 42.63], [-1.65, -1.81, 42.01], [-4.85, -3.21, 42.01], [-1.26, -6.56, 41.41], [-5.18, -4.41, 40.55], [1.9, -3.37, 40.29], [-0.98, -5.3, 39.98], [-1.06, -3.37, 39.89], [0.91, -5.68, 39.2], [-0.48, -1.54, 39.11], [-3.59, -3.08, 38.81], [-2.16, -6.14, 38.55], [0.76, -1.92, 37.69], [-0.15, -4.4, 37.08], [-3.35, -5.81, 37.08], [-2.76, -3.96, 36.47], [-3.68, -7.01, 35.61], [0.4, -0.78, 35.35], [-2.48, -2.7, 35.04], [0.44, -5.96, 34.95], [-0.57, -3.12, 34.36], [1.04, -4.15, 34.15], [-2.13, -5.71, 33.87], [-3.65, -3.46, 33.57], [2.35, -4.53, 32.78], [-1.59, -1.82, 32.27], [-4.82, -3.15, 32.06], [-1.51, -6.42, 31.4], [-4.89, -4.24, 30.49], [-3.91, -6.77, 30.16], [-0.63, -5.01, 30.57], [-0.61, -3.19, 30.39], [1.1, -5.64, 30.07], [-0.37, -1.42, 29.39]], "relaxed_positions_A": [[-0.02, -6.94, 7.51], [-2.0, -8.08, 9.4], [1.99, -8.08, 9.36], [2.01, -5.77, 10.85], [-0.02, -9.25, 10.89], [0.01, -6.92, 12.37], [3.98, -6.93, 12.37], [2.0, -8.08, 14.51], [-2.0, -8.08, 14.51], [0.0, -9.24, 16.67], [2.0, -5.77, 16.67], [-2.0, -10.39, 18.14], [0.0, -6.93, 18.14], [2.0, -8.08, 19.62], [-2.0, -8.08, 19.62], [2.0, -5.77, 21.78], [0.0, -9.24, 21.78], [-0.03, -6.83, 24.04], [3.96, -6.86, 23.84], [-2.02, -8.07, 25.46], [2.03, -8.08, 25.33], [2.12, -5.92, 27.05], [-0.0, -9.3, 26.67], [-0.34, -7.7, 29.11], [-2.02, -3.48, 7.51], [-4.0, -4.62, 9.4], [-0.01, -4.62, 9.36], [0.01, -2.3, 10.85], [-2.02, -5.78, 10.89], [-1.99, -3.45, 12.37], [1.98, -3.47, 12.37], [0.0, -4.62, 14.51], [-4.0, -4.62, 14.51], [-2.0, -5.77, 16.67], [0.0, -2.31, 16.67], [-4.0, -6.93, 18.14], [-2.0, -3.46, 18.14], [0.0, -4.62, 19.62], [-4.0, -4.62, 19.62], [0.0, -2.31, 21.78], [-2.0, -5.77, 21.78], [-1.93, -3.54, 24.06], [1.92, -3.5, 24.09], [-3.99, -4.64, 25.48], [-0.02, -4.65, 25.7], [-0.04, -2.2, 27.12], [-2.07, -5.81, 27.1], [-2.92, -3.27, 29.14], [1.98, -10.41, 7.51], [0.0, -11.54, 9.4], [3.99, -11.55, 9.36], [4.01, -9.23, 10.85], [1.98, -12.71, 10.89], [2.01, -10.38, 12.37], [5.98, -10.4, 12.37], [4.0, -11.55, 14.51], [0.0, -11.55, 14.51], [2.0, -12.7, 16.67], [4.0, -9.24, 16.67], [0.0, -13.85, 18.14], [2.0, -10.39, 18.14], [4.0, -11.55, 19.62], [0.0, -11.55, 19.62], [4.0, -9.24, 21.78], [2.0, -12.7, 21.78], [2.05, -10.38, 23.83], [0.04, -0.08, 23.87], [-0.02, -11.55, 25.22], [-1.98, -1.14, 25.37], [4.09, -9.17, 26.73], [1.92, -12.66, 26.69], [2.06, -10.32, 28.37], [-1.03, -8.45, 48.48], [1.26, -11.42, 47.96], [3.86, -7.04, 47.56], [2.76, -9.53, 46.91], [-0.34, -11.07, 47.0], [0.24, -9.05, 46.39], [-0.68, -12.21, 45.46], [3.4, -6.01, 45.19], [0.49, -7.87, 44.9], [3.43, -11.14, 44.8], [2.38, -8.31, 44.18], [4.03, -9.34, 44.05], [0.92, -10.88, 43.75], [-0.64, -8.73, 43.47], [5.26, -9.72, 42.62], [1.36, -7.0, 42.01], [-1.85, -8.41, 42.01], [1.74, -11.76, 41.4], [-2.18, -9.61, 40.54], [4.9, -8.57, 40.29], [2.02, -10.5, 39.97], [1.94, -8.56, 39.88], [3.91, -10.88, 39.2], [2.52, -6.74, 39.11], [-0.59, -8.28, 38.8], [0.84, -11.33, 38.55], [3.76, -7.12, 37.69], [2.86, -9.6, 37.07], [-0.35, -11.01, 37.07], [0.24, -9.16, 36.46], [-0.68, -12.21, 35.61], [3.4, -5.97, 35.35], [0.52, -7.9, 35.03], [3.44, -11.16, 34.95], [2.42, -8.31, 34.35], [4.03, -9.34, 34.14], [0.87, -10.88, 33.93], [-0.65, -8.64, 33.55], [5.28, -9.65, 32.7], [1.35, -6.98, 32.24], [-1.83, -8.4, 32.02], [1.59, -11.56, 31.53], [-1.84, -9.48, 30.43], [-0.84, -11.95, 30.16], [2.55, -10.1, 30.94], [2.36, -8.38, 30.26], [4.07, -10.85, 29.96], [2.63, -6.53, 29.35], [-4.03, -3.25, 48.48], [-1.74, -6.22, 47.96], [0.86, -1.85, 47.56], [-0.24, -4.33, 46.91], [-3.34, -5.88, 47.0], [-2.76, -3.85, 46.39], [-3.68, -7.01, 45.46], [0.41, -0.82, 45.19], [-2.51, -2.67, 44.9], [0.43, -5.95, 44.8], [-0.62, -3.12, 44.18], [1.03, -4.14, 44.05], [-2.08, -5.68, 43.75], [-3.63, -3.53, 43.47], [2.26, -4.52, 42.62], [-1.64, -1.81, 42.01], [-4.85, -3.21, 42.01], [-1.26, -6.56, 41.4], [-5.18, -4.41, 40.54], [1.9, -3.38, 40.29], [-0.98, -5.3, 39.97], [-1.06, -3.37, 39.88], [0.91, -5.68, 39.2], [-0.48, -1.54, 39.11], [-3.59, -3.09, 38.8], [-2.16, -6.14, 38.55], [0.76, -1.93, 37.69], [-0.14, -4.41, 37.07], [-3.35, -5.81, 37.07], [-2.76, -3.97, 36.46], [-3.68, -7.01, 35.61], [0.4, -0.78, 35.35], [-2.48, -2.7, 35.03], [0.44, -5.96, 34.95], [-0.57, -3.11, 34.36], [1.04, -4.15, 34.15], [-2.12, -5.71, 33.87], [-3.66, -3.47, 33.57], [2.34, -4.52, 32.77], [-1.59, -1.81, 32.26], [-4.82, -3.16, 32.06], [-1.49, -6.42, 31.41], [-4.91, -4.25, 30.49], [-3.92, -6.76, 30.18], [-0.63, -5.01, 30.55], [-0.63, -3.19, 30.38], [1.09, -5.64, 30.07], [-0.38, -1.43, 29.36]], "largest_force_eV_per_A": 0.026}, "notes_on_the_results": {"warnings": ["KHoS₂'s bare levels, and so the dipole, are those of its partly filled plane, and may be far from a real surface's. So may the line-up, where the crystals hardly bond."]}, "run_times": ["structure search with the learned potential PET-MAD and D3 (168 atoms): 473 s on 16 vCPUs (AMD EPYC).", "r²SCAN+rVV10 potentials and edges of a bulk crystal in our DFT code, 2 runs (4 to 12 atoms): 6 to 10 s each on 16 vCPUs (AMD EPYC, Intel Xeon).", "HSE06 band edges of a bulk crystal in our DFT code (4 atoms): 18 s on 16 vCPUs (AMD EPYC).", "HSE06 band edges of a bulk crystal in our DFT code (12 atoms): 13 s on 16 vCPUs (AMD EPYC).", "r²SCAN+rVV10 relaxation of a slab in our DFT code, 7 runs (72 to 168 atoms): 57 to 622 s each on 16 vCPUs (AMD EPYC, Intel Xeon).", "r²SCAN+rVV10 single point of a slab in our DFT code, 7 runs (72 to 168 atoms): 35 to 322 s each on 16 vCPUs (AMD EPYC, Intel Xeon)."]}